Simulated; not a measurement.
{"formula": "Y4S3", "space_group": "C2/m", "property": "orbital make-up of the electronic states", "method": {"name": "r²SCAN, with Löwdin's projections of the states", "program": "our DFT code", "known_error": "In our tests on 61 crystals, our DFT code and VASP agreed within 0.05 eV on a centre and 1 point on a share nine times in ten, but another choice of orbitals often changes a share by 10 to 60% of itself, and typically moves a centre by 0.1 eV, or by 0.3 for an early metal's d and 0.7 for a metal's p."}, "notes": ["Our DFT code projects the states on free atoms' orbitals, made orthogonal by Löwdin's method, and our own script averages over energy, so counts and shares are approximate.", "A shell's centre is the mean energy of the middle 80% of its filled states, over all its element's atoms, and its marks are the means around their 10% and 90% points. Its count includes its share of the bonds, so a formally empty shell has one too.", "Energies are from the Fermi level, and states are counted down to −17 eV. A shell may have gaps between its marks, so its centre is a mean and needn't be a level. Weight in a distant band can pull a mark far out, and the centre too.", "Densities of states are of both spins, and are converged to about 5%, except beside narrow peaks and in dips. Those at the Fermi level are averaged over about 0.1 eV, so beside a steep edge they take in its tail.", "The rest of the states lies in shells that aren't named, such as most elements' outer s, or in no orbital, as between the atoms. Most metals' empty p shells aren't projected on, so their neighbours' counts and shares take in part of that weight.", "The d shell of Y is wide enough to take in part of the neighbours' states, so its weight in the filled states and at the Fermi level can be too high."], "structure": {"cell": {"a": 12.848, "b": 3.863, "c": 6.693, "beta": 100.49}, "sites": [["Y", "4i", 0.1249, 0, 0.3764], ["Y", "4i", 0.3745, 0, 0.1263], ["S", "2a", 0, 0, 0], ["S", "4i", 0.252, 0, 0.7515]], "relaxed_in": "r²SCAN", "starting_structure": "a guess, made by putting other elements into another crystal's structure, and relaxing or resizing it with learned potentials"}, "values": {"filled_shells": {"Y 4d": {"electrons_per_atom": 2.2, "centre_eV": null, "lower_mark_eV": null, "upper_mark_eV": -0.3}, "S 3p": {"electrons_per_atom": 4.6, "centre_eV": -5.43, "lower_mark_eV": -6.4, "upper_mark_eV": -4.7}}, "states_at_the_fermi_level_per_eV_per_atom": 0.45, "mean_states_per_eV_per_atom_in_ranges_from_the_fermi_level": {"−1.5 to 0 eV": 0.47, "−0.3 to 0 eV": 0.44, "0 to 0.3 eV": 0.47, "0 to 1.5 eV": 0.61}, "shares_at_the_fermi_level_percent": {"Y 4d": 86, "S 3p": 5, "the rest": 10}, "states_at_the_fermi_level_per_eV_per_atom_of_its_element": {"Y 4d": 0.68, "S 3p": 0.049}}, "ground_state": {"method": "r²SCAN", "program": "our DFT code", "energy_above_hull_meV_per_atom": 1, "magnetic_order": "none"}, "notes_on_the_results": {"notes": ["Part of Y 4d lies far down, among the s bands, which pull its lower mark down to −9.9 eV, and can pull its centre too, which comes out at −3.07 eV, so neither is given as a value.", "Within 1.5 eV of the Fermi level the density of states, per eV and atom and averaged over about 0.1 eV, is highest (0.93) at the upper end of that range. Within 1.5 eV of the Fermi level it is lowest (0.41) at −1.20 eV."]}, "run_times": {"this_property": ["Our DFT code, r²SCAN single point with density of states (7 atoms, 600 k-points, 3,240-point k-mesh for the density of states): 32 s on 16 vCPUs (AMD EPYC)."]}}